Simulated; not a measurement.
{"formula": "Pt5Ge", "space_group": "C2/m", "property": "orbital make-up of the electronic states", "method": {"name": "r²SCAN, with Löwdin's projections of the states", "program": "our DFT code", "known_error": "In our tests on 61 crystals, our DFT code and VASP agreed within 0.05 eV on a centre and 1 point on a share nine times in ten, but another choice of orbitals often changes a share by 10 to 60% of itself, and typically moves a centre by 0.1 eV, or by 0.3 for an early metal's d and 0.7 for a metal's p."}, "notes": ["Our DFT code projects the states on free atoms' orbitals, made orthogonal by Löwdin's method, and our own script averages over energy, so counts and shares are approximate.", "A shell's centre is the mean energy of the middle 80% of its filled states, over all its element's atoms, and its marks are the means around their 10% and 90% points. Its count includes its share of the bonds, so a formally empty shell has one too.", "Energies are from the Fermi level, and states are counted down to −12 eV, or −17 for Ge 4s and Ge 4p. A shell may have gaps between its marks, so its centre is a mean and needn't be a level. Weight in a distant band can pull a mark far out, and the centre too.", "Densities of states are of both spins, and are converged to about 5%, except beside narrow peaks and in dips. Those at the Fermi level are averaged over about 0.1 eV, so beside a steep edge they take in its tail.", "The rest of the states lies in shells that aren't named, such as most elements' outer s, or in no orbital, as between the atoms. Most metals' empty p shells aren't projected on, so their neighbours' counts and shares take in part of that weight.", "These states are calculated without spin–orbit coupling, which would split Pt 5d."], "caution": "The crystal's structure or ground state is in some doubt; see the notes after the results.", "structure": {"cell": {"a": 8.567, "b": 3.906, "c": 5.602, "beta": 100.91}, "sites": [["Pt", "2a", 0, 0, 0], ["Pt", "4i", 0.3246, 0, 0.1565], ["Pt", "4i", 0.3503, 0, 0.6522], ["Ge", "2c", 0, 0, 0.5]], "relaxed_in": "r²SCAN", "starting_structure": "a guess, made by putting other elements into a known structure and scaling its cell"}, "values": {"filled_shells": {"Pt 5d": {"electrons_per_atom": 9.0, "centre_eV": -3.37, "lower_mark_eV": -6.1, "upper_mark_eV": -0.7}, "Ge 4s": {"electrons_per_atom": 1.5, "centre_eV": -9.49, "lower_mark_eV": -11.4, "upper_mark_eV": -2.1}, "Ge 4p": {"electrons_per_atom": 2.6, "centre_eV": -5.27, "lower_mark_eV": -7.7, "upper_mark_eV": -1.8}}, "states_at_the_fermi_level_per_eV_per_atom": 0.66, "mean_states_per_eV_per_atom_in_ranges_from_the_fermi_level": {"−1.5 to 0 eV": 1.15, "−0.3 to 0 eV": 0.78, "0 to 0.3 eV": 0.62, "0 to 1.5 eV": 0.45}, "shares_at_the_fermi_level_percent": {"Pt 5d": 88, "Ge 4p": 5, "Ge 4s": 2, "the rest": 6}, "states_at_the_fermi_level_per_eV_per_atom_of_its_element": {"Pt 5d": 0.7, "Ge 4s": 0.083, "Ge 4p": 0.18}}, "ground_state": {"method": "r²SCAN", "program": "our DFT code", "energy_above_hull_meV_per_atom": 102, "magnetic_order": "none"}, "notes_on_the_results": {"notes": ["Within 1.5 eV of the Fermi level the density of states, per eV and atom and averaged over about 0.1 eV, is highest (1.51) at −0.70 eV. It stays above half of that from −1.58 to −0.18 eV, which reaches beyond those 1.5 eV. Within 1.5 eV of the Fermi level it is lowest (0.37) at +0.50 eV.", "The remaining notes are on the crystal's structure and ground state.", "Started from a learned potential's guess instead, DFT relaxes the crystal into another form, with space group C2/m and 15.36 Å³ per atom, which is 23 meV per atom lower.", "Another structure of this formula, one built by analogy with a form of Pd₅Ge, in space group C2/m too but with its atoms arranged differently, lies 86 meV per atom below the crystal."]}, "run_times": {"this_property": ["Our DFT code, r²SCAN single point with density of states (6 atoms, 700 k-points, 4,332-point k-mesh for the density of states): 32 s on 16 vCPUs (AMD EPYC)."]}}